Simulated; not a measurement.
{"series": "180° walls in monolayers of CuInP₂S₆'s type, with Cu, Ga and X", "what_changes": "the element X", "about": "These values are gathered from the members' own records, and the series may have further members that aren't given here. A pair of members is compared in the methods that have both. The methods disagree on it if two put it in opposite orders, each by more than any stated margin, and it's otherwise too close to tell if one is within that margin. Signs are counted likewise. A percentage is null where the mean size is within the margin. Agreement between methods doesn't show that they're right.", "quantities": [{"quantity": "the lower wall's energy in the wider stripes, in meV/Å", "methods_and_checks": ["Plane-wave PAW DFT in VASP, for free-standing layers with static nuclei, each in its method's own structure. Each layer's type of structure is assumed, and it may never have been made in that form. These walls weren't checked against measurements."], "members": [{"member": "CuGaP₂Se₆", "note": "Its own record lists a doubt.", "r²SCAN+rVV10": -8.91}, {"member": "CuGaP₂S₆", "r²SCAN+rVV10": -9.82, "PBEsol": -9.88, "LDA": -9.97}]}]}